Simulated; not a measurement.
{"formula": "CuCo4GaS8", "space_group": "F-43m", "property": "surface energy and band edges", "of": {"face": "(2 1 1)", "terminations": ["Co (out of CuCo2GaS2), with 2 S at 1.04 Å, CuCo2S (out of CuCo2GaS2) at 1.91 Å and S at 2.12 Å beneath it as cut", "GaS (out of CuCo2GaS2), with S at 0.21 Å, 2 Co at 0.99 Å, 2 S at 1.08 Å, S at 1.73 Å, CuCoGaS2 (out of CuCo2GaS2) at 1.95 Å and S at 2.16 Å beneath it as cut"]}, "method": {"name": "r²SCAN on a slab", "program": "dft"}, "notes": ["The cut isn't flat, but goes round some atoms.", "The cut breaks 9.0 Co–S (2.29 Å), 3.6 Cu–S (2.29 Å) and 1.8 Ga–S (2.29 Å) bonds per nm², for the two new faces together.", "The slab's two sides differ, so its energy and stress are their means, and any pair of numbers is in the order of the terminations.", "The slab is bare and stoichiometric. A learned potential (PET-OMat) chose its cut.", "The remaining notes are on the crystal's structure and ground state.", "r²SCAN puts Cu's and Ag's filled d levels too high, so such a compound's gap is typically 0.6 to 1.1 eV too narrow, and can close."], "caution": "Some of these results are doubtful; see the notes after them.", "structure": {"cell": {"a": 9.534}, "sites": [["Cu", "4a", 0, 0, 0], ["Co", "16e", 0.6277, 0.6277, 0.6277], ["Ga", "4c", 0.25, 0.25, 0.25], ["S", "16e", 0.3886, 0.3886, 0.3886], ["S", "16e", 0.8615, 0.8615, 0.8615]], "relaxed_in": "r²SCAN", "starting_structure": "a guess, made by putting other elements into another crystal's structure, and relaxing or resizing it with learned potentials", "slab": {"atoms": 126, "thickness_A": 17.5, "surface_cell": {"a": 6.74, "b": 16.51, "gamma": 90.0}}}, "values": {"mean_surface_energy_J_per_m2": null, "ionisation_energy_eV": null, "electron_affinity_eV": null}, "ground_state": {"method": "r²SCAN", "program": "dft", "energy_above_hull_meV_per_atom": 0, "magnetic_order": "none"}, "notes_on_the_results": {"notes": ["As cut, the slab has an electric field inside, from a polar cut or from charge that passes between its sides, and it wasn't relaxed. Another termination of this face needn't have one. Such a field tilts a slab's levels, and makes its energy depend on its thickness. So its figures are unreliable, and none is given as a value."], "on_the_method": {"known_error": "None applies, since it gives no value."}}, "run_times": {"this_property": ["The learned potential PET-OMat, first guess at the structure, which DFT may not use (14 atoms): 8 s on 4 vCPUs (AMD EPYC).", "The learned potential PET-OMat, screening and relaxations of candidate slabs, 5 runs (at most 128 atoms): from 79 s (1 face) to 4.3 min (7 faces) on 16 vCPUs, summing to 13 min.", "r²SCAN single point, 27 runs: from 17 s (14 atoms, 180 k-points) to 12 min (126 atoms, 36 k-points, cell with vacuum) on 16 vCPUs, summing to 62 min.", "r²SCAN single point, 8 runs (14 atoms): from 15 s (150 k-points) to 5.7 min (1,035 k-points) on 4 vCPUs (AMD EPYC), summing to 15 min.", "r²SCAN relaxation in a fixed cell, 8 runs (cell with vacuum): from 45 s (56 atoms, 12 k-points, 5 steps) to 3.5 min (84 atoms, 24 k-points, 5 steps) on 16 vCPUs (AMD EPYC), summing to 14 min.", "r²SCAN single point with band energies (140 atoms, 15 k-points, bands at 14 k-points, cell with vacuum): 8.2 min on 16 vCPUs (AMD EPYC).", "r²SCAN single point with band energies, 2 runs (14 atoms, bands at 1 k-point): 5 s (4×4×4 k-mesh) and 5 s (5×5×5 k-mesh) on 4 vCPUs (AMD EPYC).", "HSE06 single point with band energies (14 atoms, 4×4×4 k-mesh, bands at 3 k-points): 39 s on 16 vCPUs (AMD EPYC).", "HSE06 single point, 3 runs (cell with vacuum): from 3.6 min (56 atoms, 9 k-points) to 6.0 min (84 atoms, 6 k-points) on 16 vCPUs (AMD EPYC), summing to 14 min.", "Together these used 31 vCPU-hours.", "These runs were for 8 cuts of its faces together."]}}